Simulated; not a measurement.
{"formula": "AgInGeTe4", "space_group": "I-4", "property": "phonon spectrum", "method": {"name": "harmonic phonons by finite displacements in r²SCAN+rVV10", "program": "The DFT code for the forces and phonopy 4.13 for the interpolation, with our own scripts for the force constants and sums", "known_error": "In our tests of r²SCAN on insulators without moments, the highest optical frequency at Γ, without any longitudinal shift, was typically 1.3% from the measured one (91 crystals) and the entropy at 298 K 1.2% (62), with nine in ten within about 6 and 4%, but one soft polar mode was 30% too low."}, "notes": ["The force constants are from frozen waves at 4 distinct wavevectors, on a superlattice that is at least 12 Å across.", "The LO–TO splitting is from Born charges and ε∞ found by perturbation theory with r²SCAN.", "The optical frequencies at Γ are without the shift of the longitudinal modes.", "The sums over the modes are given whether or not the crystal survives to each temperature, and leave out anharmonicity and thermal expansion.", "An instability between the calculated wavevectors could be missed, as could a weak one to a uniform strain.", "The Debye temperature is that of a Debye spectrum with the same mean frequency, and can lie far from the usual one, which rests on the sound waves.", "The dispersion's lines are in the reciprocal axes of the conventional cell, and run from Γ up to the wave that doubles the primitive cell. A point with * is interpolated, which is least sure for the lowest branches, and can make a real mode imaginary. At ζ = 0 the longitudinal modes have their shift for that direction.", "Wavevectors q are in the reciprocal axes of the conventional cell.", "The values leave out spin–orbit coupling.", "The remaining notes are on the crystal's structure and ground state.", "r²SCAN+rVV10 puts Cu's and Ag's filled d levels too high, so such a compound's gap is typically 0.6 to 1.1 eV too narrow, and can close.", "With spin–orbit coupling a gap in r²SCAN+rVV10 is usually too narrow, so it needn't be nearer the real one than the gap without."], "values": {"has_imaginary_modes": false, "highest_frequency_cm-1": 234, "optical_frequencies_at_gamma_cm-1": [42, 42, 60, 70, 70, 82, 99, 117, 117, 125, 126, 138, 151, 170, 170, 216, 216, 229], "highest_longitudinal_frequency_at_gamma_cm-1": 234, "frequencies_at_zone_boundary_cm-1": {"q = (1/2, 1/2, 0)": [33, 33, 35, 39, 40, 46, 63, 68, 85, 112, 115, 117, 118, 130, 139, 152, 170, 174, 217, 226, 231], "q = (1/2, 0, 1/2)": [34, 39, 46, 51, 54, 56, 68, 72, 75, 96, 110, 112, 123, 131, 137, 148, 173, 175, 220, 223, 226], "q = (0, 0, 1)": [37, 37, 40, 40, 49, 59, 59, 63, 67, 101, 118, 118, 119, 131, 138, 156, 171, 171, 224, 224, 234]}, "dispersion_cm-1": {"(ζ, 0, 0)": {"ζ = 0": [0, 0, 0, 42, 43, 60, 69, 70, 82, 99, 117, 120, 125, 126, 138, 151, 170, 175, 216, 221, 229], "ζ = 1/4*": [23, 26, 36, 43, 47, 58, 67, 70, 81, 98, 113, 115, 127, 129, 137, 149, 172, 176, 218, 222, 226], "ζ = 1/2*": [35, 40, 43, 47, 56, 58, 66, 70, 77, 97, 110, 112, 123, 130, 137, 148, 173, 175, 221, 223, 225], "ζ = 3/4*": [37, 41, 43, 45, 51, 57, 63, 63, 74, 100, 114, 116, 120, 130, 138, 152, 172, 173, 223, 224, 230], "ζ = 1": [37, 37, 40, 40, 49, 59, 59, 63, 67, 101, 118, 118, 119, 131, 138, 156, 171, 171, 224, 224, 234]}, "(ζ, ζ, 0)": {"ζ = 0": [0, 0, 0, 42, 43, 60, 69, 70, 82, 99, 117, 120, 125, 126, 138, 151, 170, 175, 216, 221, 229], "ζ = 1/8*": [14, 18, 29, 43, 45, 59, 68, 69, 81, 99, 114, 118, 126, 129, 138, 150, 170, 176, 217, 222, 228], "ζ = 1/4*": [25, 34, 41, 43, 49, 56, 65, 68, 78, 100, 111, 117, 127, 129, 137, 149, 171, 175, 218, 223, 227], "ζ = 3/8*": [32, 37, 39, 41, 45, 48, 61, 69, 81, 107, 113, 116, 125, 129, 138, 151, 171, 174, 218, 225, 229], "ζ = 1/2": [33, 33, 35, 39, 40, 46, 63, 68, 85, 112, 115, 117, 118, 130, 139, 152, 170, 174, 217, 226, 231]}, "(0, 0, ζ)": {"ζ = 0": [0, 0, 0, 42, 42, 61, 69, 69, 84, 99, 117, 117, 125, 128, 138, 158, 170, 170, 216, 216, 234], "ζ = 1/4*": [12, 12, 20, 43, 43, 60, 68, 68, 81, 100, 117, 117, 126, 127, 139, 158, 170, 170, 217, 217, 234], "ζ = 1/2*": [23, 23, 38, 43, 43, 57, 64, 64, 76, 102, 117, 117, 123, 128, 139, 157, 170, 170, 220, 220, 234], "ζ = 3/4*": [32, 32, 42, 42, 48, 59, 60, 60, 70, 102, 117, 117, 120, 130, 139, 156, 171, 171, 223, 223, 234], "ζ = 1": [37, 37, 40, 40, 49, 59, 59, 63, 67, 101, 118, 118, 119, 131, 138, 156, 171, 171, 224, 224, 234]}}, "density_of_states": {"bin_width_cm-1": 20, "percent_of_modes": [1, 10, 18, 12, 4, 13, 14, 5, 10, 0, 3, 12]}, "mean_frequency_cm-1": 112, "mean_frequency_by_element_cm-1": {"Ag": 78, "In": 113, "Ge": 180, "Te": 103}, "debye_temperature_of_the_mean_frequency_K": 215, "widest_gap_cm-1": 40, "branch_groups": [{"branches": 15, "range_cm-1": [0, 139], "kinetic_energy_percent": {"Te": 65, "Ag": 20}}, {"branches": 1, "range_cm-1": [148, 158], "kinetic_energy_percent": {"Te": 59, "In": 40}}, {"branches": 2, "range_cm-1": [170, 176], "kinetic_energy_percent": {"In": 55, "Te": 45}}, {"branches": 3, "range_cm-1": [216, 234], "kinetic_energy_percent": {"Ge": 73, "Te": 26}}], "zero_point_energy_meV_per_atom": 20.8, "vibrational_free_energy_meV_per_atom": {"50 K": 19, "100 K": 11, "200 K": -19, "298 K": -60, "600 K": -231, "1000 K": -518}, "vibrational_entropy_J_per_K_mol_atoms": {"50 K": 9.3, "100 K": 20.6, "200 K": 35.7, "298 K": 45.2, "600 K": 62.3, "1000 K": 75.0}, "isochoric_heat_capacity_J_per_K_mol_atoms": {"50 K": 12.7, "100 K": 19.6, "200 K": 23.3, "298 K": 24.2, "600 K": 24.7, "1000 K": 24.9}, "isochoric_specific_heat_at_298_K_J_per_g_K": 0.21, "mean_on_site_force_constant_N_per_m": {"Ag": 48, "In": 110, "Ge": 161, "Te": 101}, "rms_displacement_along_one_axis_at_298_K_Å": {"Ag": 0.155, "In": 0.129, "Ge": 0.115, "Te": 0.122}, "rms_displacement_along_one_axis_at_0_K_Å": {"Ag": 0.051, "In": 0.044, "Ge": 0.044, "Te": 0.042}, "rms_displacement_by_axis_at_298_K_Å": {"Ag": {"c": 0.159, "perpendicular to c": 0.153}, "In": {"c": 0.126, "perpendicular to c": 0.131}, "Ge": {"c": 0.112, "perpendicular to c": 0.116}, "Te": {"c": 0.125, "perpendicular to c": 0.121}}}, "structure": {"cell": {"a": 6.145, "c": 11.901}, "sites": [["Ag", "2a", 0, 0, 0], ["In", "2c", 0, 0.5, 0.25], ["Ge", "2b", 0, 0, 0.5], ["Te", "8g", 0.2054, 0.2677, 0.6329]], "relaxed_in": "r²SCAN+rVV10", "starting_structure": "a guess, made by putting other elements into another crystal's structure, and relaxing or resizing it with learned potentials"}, "ground_state": {"method": "r²SCAN+rVV10", "program": "dft", "energy_above_hull_meV_per_atom": 0, "magnetic_order": "none"}, "notes_on_the_results": {"notes": ["The zone's boundary is listed only where a wave doubles the cell. The softest mode there has 51% of its kinetic energy on Te and 38% on Ag, and moves the atoms mostly perpendicular to c. Ag moves furthest."]}, "run_times": {"this_property": ["r²SCAN+rVV10 single point (7 atoms, 256 k-points): 27 s on 4 vCPUs (AMD EPYC).", "r²SCAN+rVV10 single point, 50 runs: from 8 s (7 atoms, 256 k-points) to 50 s (14 atoms, 128 k-points) on 16 vCPUs (AMD EPYC), summing to 22 min.", "r²SCAN DFPT permittivity and Born charges with their ground state (7 atoms, 5×5×5 k-mesh, 7×7×7 k-mesh for the density and further k-points of its own for the field's response): 69 s on 16 vCPUs (AMD EPYC).", "phonopy, phonon spectrum and thermal properties from given force constants (7 atoms): 2 s on 4 vCPUs (AMD EPYC).", "phonopy, phonon density of states from given force constants (7 atoms): 2 s on 4 vCPUs (AMD EPYC).", "phonopy, phonon dispersion from given force constants (7 atoms): 2 s on 4 vCPUs (AMD EPYC).", "Together these used 6.3 vCPU-hours."]}}